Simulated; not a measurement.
{"property": "migration barrier, by several methods", "host": "GaP", "host_structure": "zinc-blende", "defect": "interstitial N", "charge": 0, "unpaired_electrons": 1, "definition": "The highest point of the lowest path that was found on which the guest can travel without end in at least one direction, counted from the defect's lowest form (a form is a relaxed local minimum), at a fixed charge and spin. As for diffusion in equilibrium, the path needn't pass through that form, though a guest that starts there has to get out of it first. The guest may take a host atom's site while that atom stays beside it (within 3.3 Å for the lowest form, unless the path has a lower one, and about 4.7 Å on the way, or 0.3 Å more in the larger cell). It leaves out the energy to form the defect, and any trapping at others. That path is r²SCAN's, for travel in all three dimensions. A rough first look in r²SCAN tried the charges +3, +1, 0 and −1, and set aside +3, for which it had no lowest form that held its carriers. This one was taken as the lowest of the rest over part of the gap. It needn't be the stable one at a given Fermi level.", "in_every_method": "The structures are r²SCAN's, in fixed supercells on the host's r²SCAN lattice, and the other methods' values are at those. A method shares the doubts of those that it builds on. There is no zero-point, thermal or spin–orbit term, and the two functionals have no added dispersion term. The number of unpaired electrons is held.", "check_against_measurements": "The measured barriers were of guests and vacancies, mostly in silicon, all under 2.1 eV, and none of a halogen. RPA+ and CCSD(T) came no nearer than r²SCAN. The search can miss a lower form or path, which no later method would mend, and a measured barrier can include trapping or be along a harder direction.", "methods": [{"method": "r²SCAN", "program": "dft", "how": "Plane-wave PAW DFT, on the host's r²SCAN lattice, with the supercell fixed and all atoms free. Forms were relaxed from many starts and joined by climbing-image elastic bands, in r²SCAN at 420 eV, in 64 sites with 2×2×2 k-points. The search then went on from its low forms and hops in 216 sites with one mean-value k-point. In all it took 102 relaxations and 73 bands in r²SCAN. r²SCAN's barrier is from single points on the deciding structures, at 520 eV with 2×2×2 k-points. Those runs were made earlier, and aren't among the times below.", "known_error": "It missed 20 measured barriers in covalent semiconductors by 0.11 eV on average (at worst 0.75 too low).", "barrier_eV": 1.42}, {"method": "HSE06", "program": "dft", "how": "r²SCAN's value, plus the change from r²SCAN to HSE06 in self-consistent single points, in 64 sites at 520 eV with 2×2×2 k-points.", "known_error": "It missed 20 measured barriers in covalent semiconductors by 0.14 eV on average (at worst 0.76 too low).", "barrier_eV": 1.46}, {"method": "RPA+ on r²SCAN's orbitals", "program": "dft", "how": "r²SCAN's value, plus the change from r²SCAN to exact exchange with random-phase correlation and a local short-range correction, evaluated once on r²SCAN's orbitals. That is for the whole cell of 64 sites at 500 eV, without the cores' correlation, at the one k-point (½, ½, 0).", "known_error": "It missed 19 measured barriers in covalent semiconductors by 0.11 eV on average (at worst 0.78 too low). Another k-point moved its change by up to 0.24 eV in a test with a small gap, and by 0.03 or less in four others.", "doubts": ["Some of these results are doubtful; see the notes after them."], "barrier_eV": 1.53, "each_run_with_its_scf": ["21.3 minutes on 32 vCPUs, with 23 GiB", "21.4 minutes on 32 vCPUs, with 23 GiB"], "notes_on_the_results": {"doubts": ["r²SCAN's gap at that k-point is only 0.34 eV in one structure, and the RPA is unsure at small gaps.", "The program warned of lost_moment, as given below."]}}, {"method": "RPA+ on HSE06's orbitals", "program": "dft", "how": "HSE06's value, plus the change from HSE06 to exact exchange with random-phase correlation and a local short-range correction, evaluated once on HSE06's orbitals. That is for the whole cell of 64 sites at 500 eV, without the cores' correlation, at the one k-point (½, ½, 0).", "known_error": "It missed 20 measured barriers in covalent semiconductors by 0.11 eV on average (at worst 0.77 too low). Other k-points moved its change by up to 0.05 eV in five hops in Si and Ge.", "doubts": ["Some of these results are doubtful; see the notes after them."], "barrier_eV": 1.5, "each_run_with_its_scf": ["31.2 minutes on 32 vCPUs, with 32 GiB", "33.6 minutes on 32 vCPUs, with 32 GiB"], "notes_on_the_results": {"doubts": ["The program warned of lost_moment, as given below."]}}, {"method": "CCSD(T) embedded in RPA+", "program": "dft", "how": "The value in RPA+ on HSE06's orbitals, plus the change when coupled cluster with singles, doubles and perturbative triples replaces it for 41 electrons on and around 1 N, 2 P and 2 Ga, in the same cell and at the same k-point. It keeps about 8 to 11 virtual natural orbitals for each occupied one, with an MP2 correction for more. The rest of the crystal stays in RPA+.", "known_error": "It missed 20 measured barriers in covalent semiconductors by 0.11 eV on average (at worst 0.73 too low). A larger region or more virtual orbitals moved it by up to 0.03 eV in five simple closed-shell hops.", "doubts": ["Some of these results are doubtful; see the notes after them."], "barrier_eV": 1.43, "each_run_with_its_scf_and_rpa": ["60.4 minutes on 32 vCPUs, with 40 GiB", "64.0 minutes on 32 vCPUs, with 40 GiB"], "notes_on_the_results": {"doubts": ["The region's orbitals weren't clearly set apart from the rest in both structures, so the two regions may not be alike.", "The program warned of embedding_orbital_count_uncertain and lost_moment, as given below."]}}], "warnings_in_those_runs": {"lost_moment": "An atom or the cell lost its initial magnetic moment.", "correlation_precision": "With these settings, the correlated method runs partly below double precision.", "embedding_orbital_count_uncertain": "The ccsd_t region doesn't have a well-defined number of occupied orbitals, so its energy can jump between runs."}, "structures": {"about": "r²SCAN's places in the smaller cell, in Å, of the atoms near the change, at the minimum and then at the saddle, where like atoms are paired by nearness. The saddle needn't lie beside the minimum, so the arrows needn't show a single hop, and an atom's periodic image may be nearer to the guest than the place that is shown. A star marks CCSD(T)'s region.", "unit_cell_ang": [[5.451, 0.0, 0.0], [0.0, 5.451, 0.0], [0.0, 0.0, 5.451]], "supercell_ang": [[0.0, 0.0, 10.902], [10.902, 0.0, 0.0], [0.0, 10.902, 0.0]], "atoms": ["N* 0.00 0.00 0.00 → 1.31 0.39 0.25", "P* -0.02 -1.62 -0.01 → 0.14 -0.87 -0.18", "Ga* 1.28 0.61 1.29 → 1.35 0.36 2.09", "P* 2.78 1.79 -0.03 → 2.58 1.57 -0.18", "Ga* -1.29 0.61 -1.28 → -1.40 0.36 -1.41", "P -0.04 1.79 2.78 → -0.12 1.83 2.96", "P 2.61 -0.96 2.62 → 2.82 -1.11 2.94", "Ga -1.48 -2.58 1.48 → -1.25 -2.26 1.29", "Ga 1.47 -2.59 -1.47 → 1.37 -2.41 -1.41", "Ga 1.39 3.13 -1.39 → 1.35 3.11 -1.41", "Ga 4.08 0.35 -1.35 → 4.12 0.33 -1.41"]}, "run_times": ["r²SCAN single point, in the DFT code, 2 runs (65 atoms): 38 to 40 s each on 16 vCPUs (AMD EPYC).", "HSE06 single point, in the DFT code, 2 runs (65 atoms): 262 to 300 s each on 16 vCPUs (AMD EPYC).", "RPA+ single point on r²SCAN's orbitals, in the DFT code, 2 runs (65 atoms): 1,281 to 1,286 s each on 32 vCPUs (AMD EPYC).", "RPA+ single point on HSE06's orbitals, in the DFT code, 2 runs (65 atoms): 1,872 to 2,016 s each on 32 vCPUs (AMD EPYC).", "CCSD(T) within RPA+ single point on HSE06's orbitals, in the DFT code, 2 runs (65 atoms): 3,628 to 3,838 s each on 32 vCPUs (AMD EPYC)."]}